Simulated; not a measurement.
{"formula": "ScSnF7", "space_group": "P2_1/c", "property": "orbital make-up of the electronic states", "method": {"name": "r²SCAN, with Löwdin's projections of the states", "program": "our DFT code", "known_error": "In our tests on 61 crystals, our DFT code and VASP agreed within 0.05 eV on a centre and 1 point on a share nine times in ten, but another choice of orbitals often changes a share by 10 to 60% of itself, and typically moves a centre by 0.1 eV, or by 0.3 for an early metal's d and 0.7 for a metal's p."}, "notes": ["Our DFT code projects the states on free atoms' orbitals, made orthogonal by Löwdin's method, and our own script averages over energy, so counts and shares are approximate.", "A shell's centre is the mean energy of the middle 80% of its filled states, over all its element's atoms, and its marks are the means around their 10% and 90% points. Its count includes its share of the bonds, so a formally empty shell has one too.", "What a shell has below the lowest energy that is counted, as in the 2s bands of N, O and F, is left out, so its count can be short.", "Energies are from the valence-band top, and states are counted down to −12 eV, or −17 for Sn 5s. A shell may have gaps between its marks, so its centre is a mean and needn't be a level. Weight in a distant band can pull a mark far out, and the centre too.", "The shares of the highest filled and the lowest empty state are means over any states that are degenerate with them. Those within 0.3 eV can differ, since a flatter band nearby can outweigh that state.", "The rest of the states lies in shells that aren't named, such as most elements' outer s, or in no orbital, as between the atoms. Most metals' empty p shells aren't projected on, so their neighbours' counts and shares take in part of that weight.", "The d shell of Sc is wide enough to take in part of the neighbours' states, so its weight in the filled states can be too high.", "These states are calculated without spin–orbit coupling, which would split Sn 5p.", "The remaining notes are on the crystal's structure and ground state.", "The gap of a halide in r²SCAN is typically 25 to 35% too narrow, by our tests."], "structure": {"cell": {"a": 8.481, "b": 5.375, "c": 11.512, "beta": 116.64}, "sites": [["Sc", "4e", 0.1828, 0.2412, 0.266], ["Sn", "4e", 0.2701, 0.7391, 0.0436], ["F", "4e", 0.0129, 0.7471, 0.9451], ["F", "4e", 0.0255, 0.5753, 0.7352], ["F", "4e", 0.254, 0.5302, 0.1801], ["F", "4e", 0.2731, 0.0211, 0.1539], ["F", "4e", 0.2647, 0.0735, 0.4502], ["F", "4e", 0.2942, 0.546, 0.4152], ["F", "4e", 0.4732, 0.2148, 0.3615]], "relaxed_in": "r²SCAN", "starting_structure": "a guess, made by putting other elements into another crystal's structure, and relaxing or resizing it with learned potentials"}, "values": {"filled_shells": {"Sc 3d": {"electrons_per_atom": 0.9, "centre_eV": -2.46, "lower_mark_eV": -3.8, "upper_mark_eV": -1.2}, "Sn 5s": {"electrons_per_atom": 0.5, "centre_eV": -5.72, "lower_mark_eV": -6.0, "upper_mark_eV": -5.0}, "Sn 5p": {"electrons_per_atom": 0.6, "centre_eV": -3.26, "lower_mark_eV": -3.9, "upper_mark_eV": -1.5}, "F 2p": {"electrons_per_atom": 5.6, "centre_eV": -1.57, "lower_mark_eV": -3.7, "upper_mark_eV": -0.3}}, "shares_within_0.3_eV_of_the_valence_band_top_percent": {"F 2p": 99}, "shares_within_0.3_eV_of_the_conduction_band_bottom_percent": {"Sc 3d": 39, "Sn 5s": 34, "F 2p": 13, "the rest": 13}, "shares_of_the_highest_filled_state_percent": {"F 2p": 99}, "shares_of_the_lowest_empty_state_percent": {"Sn 5s": 46, "F 2p": 16, "Sc 3d": 6, "the rest": 31}}, "ground_state": {"method": "r²SCAN", "program": "our DFT code", "energy_above_hull_meV_per_atom": 0, "magnetic_order": "none"}, "run_times": {"this_property": ["Our DFT code, r²SCAN single point with density of states (36 atoms, 45 k-points, 462-point k-mesh for the density of states): 80 s on 16 vCPUs (AMD EPYC)."]}}